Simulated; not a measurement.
{"series": "Reactions of MoF5 in the gas: abstraction at Mo–F", "what_changes": "the other molecule", "about": "These values are gathered from the members' own records, and the series may have further members that aren't given here. A pair of members is compared in the methods that have both. The methods disagree on it if two put it in opposite orders, each by more than any stated margin, and it's otherwise too close to tell if one is within that margin. Signs are counted likewise. A percentage is null where the mean size is within the margin. Agreement between methods doesn't show that they're right.", "quantities": [{"quantity": "the reaction's enthalpy at 298 K, in kJ/mol", "methods_and_checks": ["Single points in def2-TZVPD in PySCF, on ωB97X-D3(BJ) structures (or in a few cases ωB97X-V's) that the learned potential OrbMol-v2 proposed, with harmonic thermal terms. Each is one reaction of free molecules in the gas, which was listed by rule, and the pair may react faster in another way. Against measurements on small molecules, ωB97M-V missed three of our five marks. Its reaction enthalpies are off by 7 kJ/mol on average (8%) in 27 cases with no transition metal, which passed, and by 20 (24%) in 14 with one, which missed. Its 16 rates of abstraction are off threefold on average, which passed. Its 12 other rates are off twentyfold, and their changes between like cases by 106%, which missed. The worst are its only two of transition metals: Ti(NMe2)4 with NH3 is ten million times too slow, for no known reason, and Fe(CO)4 with H2, which changes spin, 20,000 times too fast. Its 20 activation energies are off by 7 kJ/mol (42%), which missed. In that order CCSD(T), which lacks that Ti case, is off by 6%, 16%, elevenfold, eightfold and 21%. Four more cases have no calculated rate. Nearly all the rates are of silanes and germanes, and none is of Mo, W, Ru, Rh or Ir, nor of an exchange between centres, a silylation, an addition to an oxo or a transfer of O."], "members": [{"member": "MoF5 + CH3 → MoF4 + CH3F (MoF4 as a triplet)", "note": "Its own record has doubts.", "ωB97M-V": -84.2, "PW6B95-D3(BJ)": -82.8, "PBE0-D3(BJ)": -72.3, "r²SCAN-D4": -17.5}, {"member": "MoF5 + H → MoF4 + HF (MoF4 as a triplet)", "ωB97M-V": -181.2, "PW6B95-D3(BJ)": -176.1, "PBE0-D3(BJ)": -168.1, "r²SCAN-D4": -127.6}, {"member": "MoF5 + SiCl3 → MoF4 + SiCl3F (MoF4 as a triplet)", "note": "Its own record has doubts.", "ωB97M-V": -267.6, "PW6B95-D3(BJ)": -248.7, "PBE0-D3(BJ)": -236.8, "r²SCAN-D4": -200.8}, {"member": "MoF5 + SiH3 → MoF4 + SiH3F (MoF4 as a triplet)", "ωB97M-V": -249.8, "PW6B95-D3(BJ)": -238.9, "PBE0-D3(BJ)": -222.8, "r²SCAN-D4": -183.7}], "agreement": {"margin": 4.0, "all methods": {"on_each_member's_sign": {"agree": 4, "disagree": 0}, "on_each_pair's_order": {"agree": 6, "disagree": 0}}, "PW6B95-D3(BJ) against ωB97M-V": {"on_each_member's_sign": {"agree": 4, "disagree": 0}, "on_each_pair's_order": {"agree": 6, "disagree": 0}, "mean_difference": 9.08, "mean_absolute_difference_as_percent_of_the_mean_size": 4.6, "mean_absolute_difference_in_changes_between_members_as_percent_of_their_mean_size": 9.4}, "PBE0-D3(BJ) against ωB97M-V": {"on_each_member's_sign": {"agree": 4, "disagree": 0}, "on_each_pair's_order": {"agree": 6, "disagree": 0}, "mean_difference": 20.7, "mean_absolute_difference_as_percent_of_the_mean_size": 10.6, "mean_absolute_difference_in_changes_between_members_as_percent_of_their_mean_size": 11.4}, "r²SCAN-D4 against ωB97M-V": {"on_each_member's_sign": {"agree": 4, "disagree": 0}, "on_each_pair's_order": {"agree": 6, "disagree": 0}, "mean_difference": 63.3, "mean_absolute_difference_as_percent_of_the_mean_size": 32.3, "mean_absolute_difference_in_changes_between_members_as_percent_of_their_mean_size": 6.5}}}, {"quantity": "the enthalpy of the fastest path's highest saddle over the free reactants at 298 K, in kJ/mol", "methods_and_checks": ["Single points in def2-TZVPD in PySCF, on ωB97X-D3(BJ) structures (or in a few cases ωB97X-V's) that the learned potential OrbMol-v2 proposed, with harmonic thermal terms. Each is one reaction of free molecules in the gas, which was listed by rule, and the pair may react faster in another way. Against measurements on small molecules, ωB97M-V missed three of our five marks. Its reaction enthalpies are off by 7 kJ/mol on average (8%) in 27 cases with no transition metal, which passed, and by 20 (24%) in 14 with one, which missed. Its 16 rates of abstraction are off threefold on average, which passed. Its 12 other rates are off twentyfold, and their changes between like cases by 106%, which missed. The worst are its only two of transition metals: Ti(NMe2)4 with NH3 is ten million times too slow, for no known reason, and Fe(CO)4 with H2, which changes spin, 20,000 times too fast. Its 20 activation energies are off by 7 kJ/mol (42%), which missed. In that order CCSD(T), which lacks that Ti case, is off by 6%, 16%, elevenfold, eightfold and 21%. Four more cases have no calculated rate. Nearly all the rates are of silanes and germanes, and none is of Mo, W, Ru, Rh or Ir, nor of an exchange between centres, a silylation, an addition to an oxo or a transfer of O."], "members": [{"member": "MoF5 + CH3 → MoF4 + CH3F (MoF4 as a triplet)", "note": "Its own record has doubts.", "ωB97M-V": 36.2, "PW6B95-D3(BJ)": 12.7, "PBE0-D3(BJ)": 18.3, "r²SCAN-D4": 10.1}, {"member": "MoF5 + H → MoF4 + HF (MoF4 as a triplet)", "ωB97M-V": 36.6, "PW6B95-D3(BJ)": 26.4, "PBE0-D3(BJ)": 27.6, "r²SCAN-D4": 14.3}], "agreement": {"margin": 4.0, "all methods": {"on_each_member's_sign": {"agree": 2, "disagree": 0}, "on_each_pair's_order": {"agree": 0, "disagree": 0, "too_close_to_tell": 1}}, "PW6B95-D3(BJ) against ωB97M-V": {"on_each_member's_sign": {"agree": 2, "disagree": 0}, "on_each_pair's_order": {"agree": 0, "disagree": 0, "too_close_to_tell": 1}, "mean_difference": -16.9, "mean_absolute_difference_as_percent_of_the_mean_size": 46.3, "mean_absolute_difference_in_changes_between_members_as_percent_of_their_mean_size": null}, "PBE0-D3(BJ) against ωB97M-V": {"on_each_member's_sign": {"agree": 2, "disagree": 0}, "on_each_pair's_order": {"agree": 0, "disagree": 0, "too_close_to_tell": 1}, "mean_difference": -13.5, "mean_absolute_difference_as_percent_of_the_mean_size": 37.0, "mean_absolute_difference_in_changes_between_members_as_percent_of_their_mean_size": null}, "r²SCAN-D4 against ωB97M-V": {"on_each_member's_sign": {"agree": 2, "disagree": 0}, "on_each_pair's_order": {"agree": 0, "disagree": 0, "too_close_to_tell": 1}, "mean_difference": -24.2, "mean_absolute_difference_as_percent_of_the_mean_size": 66.5, "mean_absolute_difference_in_changes_between_members_as_percent_of_their_mean_size": null}}}]}